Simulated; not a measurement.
{"material": "Pnma SrY₂O₄(001) on P-4m2 InGaP₂(100) [zincblende (110)]", "family": "junctions of semiconductors and insulators", "design": {"substrate": "InGaP2", "film": "SrY2O4", "fit": 1}, "method": "One abrupt interface between two stoichiometric slabs in vacuum, at 0 K, with the film strained to the substrate. Indices are on the axes of each space group's standard setting. Each crystal was relaxed beforehand in r²SCAN+rVV10 in VASP. The learned potential PET-MAD ranked its faces and endings, and with D3 chose the arrangement, and but for magnetic metals and some other magnets set the film's thinning and inner displacements and each slab's far face, which DFT holds as they are. r²SCAN+rVV10 in our DFT code (PAW, 480 eV, dipole correction) relaxed up to 6 Å on each side of the interface, and the same atoms of each slab alone, for up to three pairs of endings. The values are those of the pair with the highest work of separation less the cost of its two cuts, which is the potential's less what the bare slabs gain in DFT. Band edges are those of the unstrained bulk crystals in HSE06, plus any spin–orbit shift from r²SCAN in VASP, lined up by the atoms' potentials in each slab's middle, and followed to the interface along any field there.", "check_against_measurements": {"summary": "The valence offsets were compared with published measurements on 103 pairs, whatever face was measured, and the conduction offsets on 40, many of them derived from measured gaps. They were 0.91 and 0.93 eV off (root mean square). Half of the valence offsets were within 0.38 eV, but 19 missed by over 1 eV, and the worst by 3.9 eV. Sorted afterwards, those with a face that is said to be made neutral by a partly filled plane, or with a warning of a field, did no better than predicting no change, and those with a gap of over 6 eV were about 1.2 eV off. The work and the dipole are unchecked. About a fifth of the library was added after this comparison: most of its magnets, ordered alloys and semimetals, every crystal of over 24 atoms, and those with Pr, Nd or a noble gas.", "properties": {"valence offset": {"bar": "missed, with a mean error in a change of 0.92 eV, against a bar of 0.35 and 1.76 for predicting no change", "least_change_taken_as_resolved": "0.95 eV"}, "conduction offset": {"bar": "missed, with a mean error in a change of 0.70 eV, against a bar of 0.35 and 1.42 for predicting no change", "least_change_taken_as_resolved": "0.95 eV"}}}, "warnings": ["Under this face, InGaP₂'s ordered cell has planes with unlike shares of In and Ga, where a random alloy's are alike. So its bare levels and the values belong to this ordering and ending, and needn't be the alloy's.", "InGaP₂ is a small ordered cell, which stands for a crystal whose mixed atoms are usually disordered. Its gap and band edges may differ from a random one's by a few tenths of an eV.", "Only those faces of SrY₂O₄ that have small cells were tried, so it may have one of lower energy.", "Nothing tests how far the two crystals would react in time, or whether this interface could be grown. Other faces, endings or oxygen contents can give very different values."], "substrate": {"formula": "InGaP2", "space_group": "P-4m2", "lattice_lengths_A": [3.985, 3.985, 5.709], "face": "(100)", "cells_in_the_ending": 1, "outer_planes_before_relaxing": "GaP, InP at 2.0 Å", "on_the_relaxed_bare_face": "each element's outermost atom lies at a depth of 0.0 Å for P, 0.7 Å for Ga and 2.1 Å for In", "hse06_gap_eV": 1.78, "r2scan_rvv10_gap_without_spin_orbit_coupling_eV": 1.39, "spin_orbit_coupling_included": true, "bare_ionisation_energy_eV": 5.76, "bare_electron_affinity_eV": 3.98}, "film": {"formula": "SrY2O4", "space_group": "Pnma", "lattice_lengths_A": [10.03, 3.404, 11.889], "face": "(001)", "cells_in_the_ending": 1, "outer_planes_before_relaxing": "O, O at 0.5 Å, Sr at 0.8 Å, Y₂ at 1.3 Å", "on_the_relaxed_bare_face": "each element's outermost atom lies at a depth of 0.0 Å for O, 0.8 Å for Sr and 0.9 Å for Y", "note": "The lattice lengths are the unstrained crystal's, and the bare levels the strained film's.", "hse06_gap_eV": 5.3, "r2scan_rvv10_gap_without_spin_orbit_coupling_eV": 4.25, "spin_orbit_coupling_included": true, "bare_ionisation_energy_eV": 6.48, "bare_electron_affinity_eV": 1.18}, "fit": "2 cells of SrY₂O₄(001) on 3 of InGaP₂(100), with [010] along [011], in 68.2 Å² and 184 atoms; the film is strained by +2.4% and −2.4% in the plane and −0.3% along its normal", "values": {"valence_offset_eV": -2.55, "conduction_offset_eV": 0.97, "work_of_separation_J_per_m2": 0.82, "shortest_distance_across_A": 1.69, "interface_dipole_eV": -1.83, "alignment": "straddling (type I), with the lower conduction edge in InGaP₂ and the higher valence edge in InGaP₂"}, "standard_errors": {"work_of_separation_J_per_m2": 0.01, "valence_offset_eV": 0.13, "conduction_offset_eV": 0.13, "interface_dipole_eV": 0.04, "shortest_distance_across_A": 0.01}, "definitions": {"valence_offset_eV": "The film's valence edge less the substrate's.", "conduction_offset_eV": "The film's conduction edge less the substrate's.", "work_of_separation_J_per_m2": "The energy to part the interface into two relaxed slabs, with the film still strained.", "shortest_distance_across_A": "The shortest distance between an atom of the substrate and one of the film.", "interface_dipole_eV": "How far joining raises the film's levels against the substrate's, from where a common vacuum level puts them.", "standard_errors": "Rough allowances for tied endings, a field in a slab, charge in r²SCAN's bands or a semimetal's gap on the k-mesh. They aren't statistical, and leave out the method's own error."}, "search": ["the learned potential PET-MAD, with D3's dispersion, relaxed 32 placings of 2 pairs of endings, and has a work of separation of 0.87 J/m² for this one", "InGaP₂ ends, before relaxing and in one cell of its face, in GaP, InP at 2.0 Å", "SrY₂O₄ ends, before relaxing and in one cell of its face, in O, O at 0.5 Å, Sr at 0.8 Å, Y₂ at 1.3 Å", "InGaP₂'s indices are on its ordered cell's axes, and its (100) is the (110) face of its parent zincblende"], "other_endings": ["in the same DFT with InGaP₂ ending in InP, GaP at 2.0 Å, which ranks 0.01 J/m² behind: valence offset −2.81 eV, conduction offset +0.71 eV, dipole −1.75 eV and work of separation 0.81 J/m², with a bare ionisation energy of 5.42 eV for InGaP₂ and O–P nearest across (its joined cell's furthest atom, of O, moved 1.11 Å)", "another pair of endings ties with the first, in this ranking or in the potential's alone, so its values could have come first"], "bonding": "shortest distance across 1.69 Å (O–P, the film's atom first); contacts within 1.17 times their covalent radii and 0.7 Å of both atoms' shortest: O–P 1.5 per nm² at 1.69 Å, O–Ga 1.5 per nm² at 1.93 Å, Sr–Ga 2.9 per nm² at 2.95–3.62 Å, Sr–P 2.9 per nm² at 3.13–3.34 Å, Y–P 1.5 per nm² at 3.13 Å, Y–Ga 1.5 per nm² at 3.57 Å", "structure": {"cell_A": [[3.985, 5.709, 0.0], [-7.969, 5.709, 0.0], [0.0, 0.0, 60.48]], "symbols": "In P Ga P In P Ga P In P Ga P In P Ga P In P Ga P In P Ga P In P Ga P In P Ga P In P Ga P In P Ga P In P Ga P In P Ga P In P Ga P In P Ga P In P Ga P In P Ga P In P Ga P In P Ga P O O Sr Y Y O O O O Y Y Sr O O O O Sr Y Y O O O O Y Y Sr O O O O Sr Y Y O O O O Y Y Sr O O O O Sr Y Y O O O O Y Y Sr O O O O Sr Y Y O O O O Y Y Sr O O O O Sr Y Y O O O O Y Y Sr O O O O Sr Y Y O O O O Y Y Sr O O O O Sr Y Y O O O O Y Y Sr O O", "substrate_atoms": 72, "positions_from_the_learned_potential_A": [[-3.99, 5.31, 7.59], [-2.0, 9.66, 7.03], [-1.99, 8.55, 9.14], [-3.98, 7.24, 9.16], [-3.98, 5.7, 11.2], [-1.99, 9.84, 11.16], [-1.99, 8.56, 13.17], [-3.98, 7.26, 13.17], [-3.98, 5.71, 15.16], [-1.99, 9.87, 15.16], [-1.99, 8.56, 17.15], [-3.98, 7.26, 17.15], [-3.98, 5.71, 19.14], [-1.99, 9.87, 19.14], [-1.99, 8.56, 21.14], [-3.98, 7.26, 21.14], [-3.98, 5.71, 23.13], [-1.99, 9.87, 23.13], [-1.99, 8.57, 25.11], [-3.97, 7.23, 25.17], [-3.99, 5.7, 27.2], [-2.0, 9.89, 27.11], [-1.88, 8.52, 29.0], [-4.03, 7.35, 29.17], [-3.99, 11.01, 7.59], [1.99, 3.95, 7.03], [-5.98, 8.55, 9.14], [0.0, 1.53, 9.16], [-3.98, 11.41, 11.2], [1.99, 4.13, 11.16], [1.99, 2.85, 13.17], [-0.0, 1.55, 13.17], [0.0, 0.0, 15.16], [1.99, 4.16, 15.16], [1.99, 2.85, 17.15], [-0.0, 1.55, 17.15], [0.0, 0.0, 19.14], [1.99, 4.16, 19.14], [1.99, 2.85, 21.14], [-0.0, 1.55, 21.14], [0.0, 0.0, 23.13], [1.99, 4.16, 23.13], [-5.97, 8.54, 25.06], [0.0, 1.55, 25.12], [-0.0, 0.05, 27.16], [2.02, 4.18, 26.96], [1.89, 3.28, 29.09], [0.01, 1.51, 29.25], [-0.01, 5.31, 7.59], [-2.0, 3.95, 7.03], [-1.99, 2.84, 9.14], [0.0, 7.24, 9.16], [0.0, 5.7, 11.2], [-1.99, 4.13, 11.16], [-1.99, 2.85, 13.17], [-0.0, 7.26, 13.17], [0.0, 5.71, 15.16], [-1.99, 4.16, 15.16], [-1.99, 2.85, 17.15], [-0.0, 7.26, 17.15], [0.0, 5.71, 19.14], [-1.99, 4.16, 19.14], [-1.99, 2.85, 21.14], [-0.0, 7.26, 21.14], [0.0, 5.71, 23.13], [-1.99, 4.16, 23.13], [-2.0, 2.84, 25.09], [-0.02, 7.26, 25.13], [0.02, 5.69, 27.12], [-2.0, 4.15, 27.1], [-2.02, 2.51, 28.75], [0.01, 7.06, 29.26], [-0.2, 3.89, 53.45], [-4.68, 9.23, 52.93], [-1.97, 5.16, 52.68], [-4.79, 7.19, 52.27], [1.55, 4.79, 52.56], [-2.42, 7.62, 52.19], [-0.12, 5.97, 51.16], [1.1, 2.96, 50.89], [-4.48, 6.94, 50.14], [-0.5, 4.1, 49.75], [-2.23, 7.47, 49.8], [-4.94, 9.42, 49.36], [-2.22, 5.34, 48.96], [1.01, 5.16, 48.54], [-2.97, 8.01, 47.74], [-6.17, 8.18, 47.28], [-0.91, 6.53, 46.95], [1.75, 4.62, 46.48], [-4.48, 6.95, 46.51], [-0.49, 4.09, 46.11], [-2.85, 5.79, 45.36], [-3.95, 8.71, 44.99], [1.66, 4.71, 44.24], [-2.32, 7.55, 43.84], [-0.58, 4.17, 43.88], [-5.89, 7.98, 43.4], [-0.63, 6.33, 43.07], [-3.83, 6.49, 42.62], [0.16, 3.64, 41.81], [-4.61, 9.18, 41.35], [-1.91, 5.12, 41.03], [-4.57, 7.03, 40.55], [1.67, 4.7, 40.59], [-2.33, 7.56, 40.18], [0.04, 5.86, 39.43], [1.13, 2.94, 39.07], [-4.47, 6.94, 38.31], [-0.5, 4.1, 37.91], [-2.23, 7.48, 37.95], [-4.89, 9.38, 37.47], [-2.19, 5.33, 37.15], [1.01, 5.16, 36.69], [-2.96, 8.01, 35.88], [-6.18, 8.2, 35.4], [-0.89, 6.52, 34.98], [1.75, 4.65, 34.64], [-4.48, 6.93, 34.74], [-0.49, 4.06, 34.26], [-3.04, 5.81, 33.48], [-3.91, 8.67, 33.15], [1.74, 4.72, 32.38], [-2.28, 7.55, 32.09], [-0.54, 4.18, 32.07], [-5.9, 7.89, 31.82], [-0.6, 6.29, 32.34], [-3.96, 6.63, 30.69], [1.79, 6.74, 53.45], [-6.67, 6.38, 52.93], [0.02, 8.01, 52.68], [-2.8, 10.05, 52.27], [-0.44, 1.94, 52.56], [-4.41, 4.77, 52.19], [-2.11, 3.11, 51.16], [3.09, 5.81, 50.89], [-2.48, 9.79, 50.14], [1.49, 6.95, 49.75], [-4.22, 4.62, 49.8], [-6.93, 6.57, 49.36], [-0.23, 8.19, 48.96], [-0.98, 2.31, 48.54], [-4.97, 5.16, 47.74], [-4.18, 11.03, 47.28], [-2.9, 3.67, 46.95], [-0.24, 1.77, 46.48], [-2.49, 9.81, 46.51], [1.5, 6.94, 46.11], [-0.86, 8.65, 45.36], [-5.94, 5.86, 44.99], [-0.34, 1.85, 44.24], [-4.31, 4.7, 43.84], [1.41, 7.02, 43.88], [-3.9, 10.83, 43.4], [-2.62, 3.47, 43.07], [-1.84, 9.35, 42.62], [2.15, 6.49, 41.81], [-6.6, 6.33, 41.35], [0.08, 7.98, 41.03], [-2.58, 9.88, 40.55], [-0.33, 1.84, 40.59], [-4.32, 4.71, 40.18], [-1.95, 3.0, 39.43], [3.12, 5.79, 39.07], [-2.48, 9.8, 38.31], [1.5, 6.95, 37.91], [-4.23, 4.62, 37.95], [-6.88, 6.53, 37.47], [-0.2, 8.18, 37.15], [-0.98, 2.31, 36.69], [-5.0, 5.17, 35.92], [-4.2, 11.03, 35.45], [-2.9, 3.69, 35.09], [-0.25, 1.76, 34.65], [-2.5, 9.82, 34.68], [1.52, 6.98, 34.29], [-0.89, 8.79, 33.48], [-5.99, 5.81, 33.12], [-0.33, 1.85, 32.42], [-4.3, 4.66, 31.98], [1.39, 7.07, 32.08], [-3.92, 10.74, 31.5], [-2.53, 3.5, 31.46], [-1.96, 9.38, 30.72]], "relaxed_positions_A": [[-3.99, 5.31, 7.59], [-2.0, 9.66, 7.03], [-1.99, 8.55, 9.14], [-3.98, 7.24, 9.16], [-3.98, 5.7, 11.2], [-1.99, 9.84, 11.16], [-1.99, 8.56, 13.17], [-3.98, 7.26, 13.17], [-3.98, 5.71, 15.16], [-1.99, 9.87, 15.16], [-1.99, 8.56, 17.15], [-3.98, 7.26, 17.15], [-3.98, 5.71, 19.14], [-1.99, 9.87, 19.14], [-1.99, 8.56, 21.14], [-3.98, 7.26, 21.14], [-3.98, 5.71, 23.13], [-1.99, 9.87, 23.13], [-2.0, 8.57, 25.12], [-3.97, 7.23, 25.18], [-3.98, 5.7, 27.23], [-2.01, 9.89, 27.12], [-1.88, 8.52, 29.02], [-4.01, 7.35, 29.19], [-3.99, 11.01, 7.59], [1.99, 3.95, 7.03], [-5.98, 8.55, 9.14], [0.0, 1.53, 9.16], [-3.98, 11.41, 11.2], [1.99, 4.13, 11.16], [1.99, 2.85, 13.17], [0.0, 1.55, 13.17], [0.0, 0.0, 15.16], [1.99, 4.16, 15.16], [1.99, 2.85, 17.15], [0.0, 1.55, 17.15], [0.0, 0.0, 19.14], [1.99, 4.16, 19.14], [1.99, 2.85, 21.14], [0.0, 1.55, 21.14], [0.0, 0.0, 23.13], [1.99, 4.16, 23.13], [-5.97, 8.54, 25.07], [0.01, 1.55, 25.12], [0.0, 0.08, 27.19], [2.04, 4.19, 26.95], [1.9, 3.34, 29.13], [0.03, 1.53, 29.28], [-0.01, 5.31, 7.59], [-2.0, 3.95, 7.03], [-1.99, 2.84, 9.14], [0.0, 7.24, 9.16], [0.0, 5.7, 11.2], [-1.99, 4.13, 11.16], [-1.99, 2.85, 13.17], [0.0, 7.26, 13.17], [0.0, 5.71, 15.16], [-1.99, 4.16, 15.16], [-1.99, 2.85, 17.15], [0.0, 7.26, 17.15], [0.0, 5.71, 19.14], [-1.99, 4.16, 19.14], [-1.99, 2.85, 21.14], [0.0, 7.26, 21.14], [0.0, 5.71, 23.13], [-1.99, 4.16, 23.13], [-2.0, 2.84, 25.09], [-0.02, 7.25, 25.14], [0.03, 5.69, 27.14], [-1.98, 4.15, 27.09], [-2.01, 2.5, 28.75], [0.02, 7.08, 29.27], [-0.21, 3.89, 53.47], [-4.69, 9.24, 52.95], [-1.98, 5.16, 52.7], [-4.8, 7.19, 52.29], [1.54, 4.79, 52.58], [-2.43, 7.62, 52.21], [-0.13, 5.97, 51.18], [1.09, 2.96, 50.91], [-4.48, 6.94, 50.16], [-0.51, 4.1, 49.77], [-2.24, 7.47, 49.82], [-4.95, 9.43, 49.38], [-2.23, 5.34, 48.98], [1.0, 5.16, 48.56], [-2.98, 8.02, 47.76], [-6.18, 8.18, 47.3], [-0.91, 6.53, 46.97], [1.74, 4.63, 46.5], [-4.49, 6.95, 46.53], [-0.5, 4.09, 46.13], [-2.86, 5.8, 45.38], [-3.96, 8.72, 45.01], [1.65, 4.71, 44.26], [-2.33, 7.56, 43.86], [-0.59, 4.17, 43.9], [-5.9, 7.98, 43.42], [-0.63, 6.33, 43.09], [-3.84, 6.5, 42.64], [0.15, 3.64, 41.83], [-4.62, 9.18, 41.37], [-1.92, 5.13, 41.05], [-4.58, 7.03, 40.57], [1.66, 4.7, 40.61], [-2.34, 7.57, 40.2], [0.03, 5.86, 39.45], [1.12, 2.94, 39.09], [-4.48, 6.95, 38.33], [-0.51, 4.1, 37.93], [-2.24, 7.48, 37.97], [-4.9, 9.39, 37.49], [-2.2, 5.33, 37.17], [1.0, 5.16, 36.71], [-2.97, 8.02, 35.9], [-6.18, 8.2, 35.42], [-0.9, 6.52, 34.99], [1.74, 4.65, 34.66], [-4.48, 6.93, 34.75], [-0.5, 4.05, 34.28], [-3.03, 5.81, 33.51], [-3.91, 8.67, 33.17], [1.74, 4.71, 32.41], [-2.28, 7.55, 32.09], [-0.54, 4.17, 32.1], [-5.9, 7.89, 31.84], [-0.6, 6.29, 32.35], [-3.97, 6.63, 30.72], [1.78, 6.75, 53.47], [-6.68, 6.38, 52.95], [0.01, 8.02, 52.7], [-2.81, 10.05, 52.29], [-0.45, 1.94, 52.58], [-4.42, 4.77, 52.21], [-2.12, 3.12, 51.18], [3.08, 5.82, 50.91], [-2.49, 9.8, 50.16], [1.48, 6.96, 49.77], [-4.23, 4.62, 49.82], [-6.94, 6.57, 49.38], [-0.24, 8.2, 48.98], [-0.99, 2.31, 48.56], [-4.97, 5.16, 47.76], [-4.19, 11.04, 47.3], [-2.91, 3.68, 46.97], [-0.25, 1.77, 46.5], [-2.5, 9.81, 46.53], [1.5, 6.94, 46.13], [-0.87, 8.65, 45.38], [-5.95, 5.86, 45.01], [-0.34, 1.86, 44.26], [-4.32, 4.7, 43.86], [1.4, 7.03, 43.9], [-3.91, 10.84, 43.42], [-2.63, 3.47, 43.09], [-1.84, 9.35, 42.64], [2.14, 6.5, 41.83], [-6.61, 6.33, 41.37], [0.07, 7.98, 41.05], [-2.58, 9.88, 40.57], [-0.33, 1.85, 40.61], [-4.33, 4.71, 40.2], [-1.96, 3.01, 39.45], [3.12, 5.8, 39.09], [-2.49, 9.8, 38.33], [1.49, 6.95, 37.93], [-4.23, 4.63, 37.97], [-6.89, 6.53, 37.49], [-0.21, 8.18, 37.17], [-0.99, 2.31, 36.71], [-5.02, 5.18, 35.94], [-4.21, 11.03, 35.48], [-2.91, 3.69, 35.1], [-0.26, 1.77, 34.66], [-2.51, 9.83, 34.69], [1.52, 6.98, 34.3], [-0.9, 8.79, 33.51], [-5.98, 5.8, 33.14], [-0.32, 1.84, 32.45], [-4.3, 4.66, 31.99], [1.4, 7.06, 32.08], [-3.92, 10.74, 31.5], [-2.53, 3.5, 31.51], [-1.94, 9.38, 30.74]], "largest_force_eV_per_A": 0.012}, "run_times": ["structure search with the learned potential PET-MAD and D3 (184 atoms): 331 s on 16 vCPUs (AMD EPYC).", "r²SCAN+rVV10 potentials and edges of a bulk crystal in our DFT code, 2 runs (4 to 28 atoms): 5 to 9 s each on 16 vCPUs (AMD EPYC).", "HSE06 band edges of a bulk crystal in our DFT code (4 atoms): 8 s on 16 vCPUs (AMD EPYC).", "HSE06 band edges of a bulk crystal in our DFT code (28 atoms): 7 s on 60 vCPUs (AMD EPYC).", "r²SCAN+rVV10 relaxation of a slab in our DFT code, 5 runs (72 to 184 atoms): 56 to 702 s each on 16 vCPUs (Intel Xeon).", "r²SCAN+rVV10 single point of a slab in our DFT code, 5 runs (72 to 184 atoms): 51 to 698 s each on 16 vCPUs (Intel Xeon)."]}